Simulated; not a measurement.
{"material": "Cmcm YSi(010) on P-3m1 TiS₂(0001)", "family": "metals on semiconductors and insulators", "design": {"substrate": "TiS2", "film": "YSi", "fit": 1}, "method": "One abrupt interface between two stoichiometric slabs in vacuum, at 0 K, with the film strained to the substrate. Indices are on the axes of each space group's standard setting. Each crystal was relaxed beforehand in r²SCAN+rVV10 in VASP. The learned potential PET-MAD ranked its faces and endings, and with D3 chose the arrangement, and but for magnetic metals and some other magnets set the film's thinning and inner displacements and each slab's far face, which DFT holds as they are. r²SCAN+rVV10 in our DFT code (PAW, 480 eV, dipole correction) relaxed up to 6 Å on each side of the interface, and the same atoms of each slab alone, for up to three pairs of endings. The values are those of the pair with the highest work of separation less the cost of its two cuts, which is the potential's less what the bare slabs gain in DFT. Band edges are those of the unstrained bulk crystals in HSE06, plus any spin–orbit shift from r²SCAN in VASP, lined up by the atoms' potentials in each slab's middle, and followed to the interface along any field there.", "check_against_measurements": {"summary": "The barriers were compared with published measurements on 249 pairs, whatever face was measured and with a pair's two barriers related by its measured gap, and were 0.45 eV off for electrons and 0.53 for holes (root mean square), with the largest misses on wide gaps. Their differences between two substrates under one metal beat predicting none, though for electrons only narrowly without the gaps of over 5 eV, but those between two metals on one substrate didn't: they were 0.44 eV off against 0.38, though 70% of those measured at 0.2 eV or more had the right sign. The works were compared with those of 62 pairs, mostly from liquid drops on ceramics or glass and then raised by 28% (the median by which the solid metals' calculated surface energies exceed their liquids' measured surface tensions), and were 0.76 J/m² too high on average, most of all on nitrides, SiC and diamond, and their differences were worse than predicting none (1.04 against 0.54 J/m²). The dipole is unchecked. Where two metals' barriers were calculated to differ by 0.65 eV or more, the measured difference was typically a third of that, so a ranking of metals is the calculation's, and may not hold in real contacts. The 25 electron barriers that were calculated at 0.6 eV or less, with 1.5 eV or more for holes, were 0.5 eV too low on average. About a fifth of the library was added after this comparison: most of its magnets, ordered alloys and semimetals, every crystal of over 24 atoms, and those with Pr, Nd or a noble gas. Eleven electron barriers with those metals, seven of them Cr's, were then 0.77 eV off, or 0.43 without Cr on BN, which was 2.2 eV too low. Three more were stopped unfinished.", "properties": {"electron barrier": {"bar": "missed, with an error in a change of substrate of 0.63 eV, against a bar of 0.40 and 1.31 for predicting no change", "least_change_taken_as_resolved": "0.65 eV"}, "hole barrier": {"bar": "missed, with an error in a change of substrate of 0.80 eV, against a bar of 0.40 and 1.71 for predicting no change", "least_change_taken_as_resolved": "0.8 eV"}}, "failed": {"a barrier's change between two metals on one substrate": "an error of 0.44 eV, against a bar of 0.40 and 0.38 for predicting no change", "work of separation": "an error in a change of 1.04 J/m², against a bar of 0.45 and 0.54 for predicting no change"}}, "known_limit": "Against measurements of liquid metals on crystals with a gap, this method's works of separation did worse than predicting no change. They are those of ideal, clean faces, and can be many times the measured ones, above all on diamond, SiC and nitrides.", "warnings": ["Nothing tests how far the two crystals would react in time, or whether this interface could be grown. Other faces, endings or oxygen contents can give very different values."], "caution": "Some of these results are doubtful; see the notes after them.", "substrate": {"formula": "TiS2", "space_group": "P-3m1", "lattice_lengths_A": [3.412, 3.412, 5.724], "face": "(0001)", "cells_in_the_ending": 1, "outer_planes_before_relaxing": "S, Ti at 1.4 Å, S at 2.8 Å", "on_the_relaxed_bare_face": "each element's outermost atom lies at a depth of 0.0 Å for S and 1.4 Å for Ti", "hse06_gap_eV": 0.61, "r2scan_rvv10_gap_without_spin_orbit_coupling_eV": 0.12, "spin_orbit_coupling_included": false, "bare_ionisation_energy_eV": 6.28, "bare_electron_affinity_eV": 5.66}, "film": {"formula": "YSi", "space_group": "Cmcm", "lattice_lengths_A": [4.276, 10.526, 3.837], "face": "(010)", "cells_in_the_ending": 1, "outer_planes_before_relaxing": "Y, Si at 0.7 Å, Si at 2.3 Å, Y at 3.0 Å", "on_the_relaxed_bare_face": "each element's outermost atom lies at a depth of 0.0 Å for Y and 0.6 Å for Si", "note": "The lattice lengths are the unstrained crystal's, and the bare levels the strained film's.", "bare_work_function_eV": 2.53}, "fit": "7 cells of YSi(010) on 11 of TiS₂(0001), with [20-1] along [5-4-10], in 110.9 Å² and 216 atoms; the film is strained by +0.4% and −3.8% in the plane and +0.8% along its normal", "values": {"electron_barrier_eV": 0.25, "hole_barrier_eV": 0.37, "work_of_separation_J_per_m2": 2.11, "shortest_distance_across_A": 2.62, "interface_dipole_eV": -3.38}, "standard_errors": {"electron_barrier_eV": 0.2, "hole_barrier_eV": 0.2, "interface_dipole_eV": 0.2}, "definitions": {"electron_barrier_eV": "The substrate's conduction edge less the Fermi level.", "hole_barrier_eV": "The Fermi level less the substrate's valence edge.", "work_of_separation_J_per_m2": "The energy to part the interface into two relaxed slabs, with the film still strained.", "shortest_distance_across_A": "The shortest distance between an atom of the substrate and one of the film.", "interface_dipole_eV": "How far joining raises the film's levels against the substrate's, from where a common vacuum level puts them.", "standard_errors": "Rough allowances for tied endings, a field in a slab, charge in r²SCAN's bands or a semimetal's gap on the k-mesh. They aren't statistical, and leave out the method's own error."}, "search": ["the learned potential PET-MAD, with D3's dispersion, relaxed 32 placings, and has a work of separation of 2.34 J/m² for this one", "TiS₂ ends, before relaxing and in one cell of its face, in S, Ti at 1.4 Å, S at 2.8 Å", "YSi ends, before relaxing and in one cell of its face, in Y, Si at 0.7 Å, Si at 2.3 Å, Y at 3.0 Å"], "other_endings": [], "bonding": "shortest distance across 2.62 Å (Y–S, the film's atom first); contacts within 1.17 times their covalent radii and 0.7 Å of both atoms' shortest: Y–S 14.4 per nm² at 2.62–3.09 Å", "structure": {"cell_A": [[-1.706, 8.865, 0.0], [-11.943, -2.955, 0.0], [0.0, 0.0, 50.4]], "symbols": "S Ti S S Ti S S Ti S S Ti S S Ti S S Ti S S Ti S S Ti S S Ti S S Ti S S Ti S S Ti S S Ti S S Ti S S Ti S S Ti S S Ti S S Ti S S Ti S S Ti S S Ti S S Ti S S Ti S S Ti S S Ti S S Ti S S Ti S S Ti S S Ti S S Ti S S Ti S S Ti S S Ti S S Ti S S Ti S S Ti S S Ti S S Ti S S Ti S S Ti S S Ti S S Ti S S Ti S S Ti S Y Si Si Y Y Si Si Y Y Si Si Y Y Si Si Y Y Si Si Y Y Si Si Y Y Si Si Y Y Si Si Y Y Si Si Y Y Si Si Y Y Si Si Y Y Si Si Y Y Si Si Y Y Si Si Y Y Si Si Y Y Si Si Y Y Si Si Y Y Si Si Y Y Si Si Y Y Si Si Y Y Si Si Y", "substrate_atoms": 132, "positions_from_the_learned_potential_A": [[-8.53, 0.98, 7.22], [-10.24, -0.01, 8.63], [-10.24, 1.97, 10.04], [-8.53, 0.98, 12.95], [-10.24, -0.0, 14.35], [-10.24, 1.97, 15.76], [-8.53, 0.98, 18.67], [-10.24, -0.0, 20.08], [-10.24, 1.97, 21.48], [-8.53, 0.99, 24.45], [-10.24, 0.05, 25.81], [-10.32, 2.01, 27.34], [-10.24, 3.93, 7.22], [-11.95, 2.94, 8.63], [-11.94, 4.92, 10.04], [-10.24, 3.94, 12.95], [-11.94, 2.96, 14.35], [-11.94, 4.93, 15.76], [-10.24, 3.94, 18.67], [-11.94, 2.96, 20.08], [-11.94, 4.93, 21.48], [-10.21, 3.97, 24.46], [-11.96, 3.06, 25.78], [-11.96, 4.97, 27.3], [-5.12, 0.98, 7.22], [-6.83, -0.01, 8.63], [-6.83, 1.97, 10.04], [-5.12, 0.98, 12.95], [-6.82, 0.0, 14.35], [-6.82, 1.97, 15.76], [-5.12, 0.98, 18.67], [-6.82, 0.0, 20.08], [-6.82, 1.97, 21.48], [-5.18, 0.95, 24.35], [-6.83, -0.03, 25.79], [-6.8, 1.93, 27.28], [-6.83, 3.93, 7.22], [-8.54, 2.94, 8.63], [-8.53, 4.92, 10.04], [-6.82, 3.94, 12.95], [-8.53, 2.96, 14.35], [-8.53, 4.93, 15.76], [-6.82, 3.94, 18.67], [-8.53, 2.96, 20.08], [-8.53, 4.93, 21.48], [-6.87, 3.9, 24.4], [-8.53, 2.93, 25.84], [-8.45, 4.91, 27.34], [-8.53, 6.89, 7.22], [-10.24, 5.9, 8.63], [-8.53, -0.99, 10.04], [-8.53, 6.9, 12.95], [-10.24, 5.91, 14.35], [-8.53, -0.98, 15.76], [-8.53, 6.9, 18.67], [-10.24, 5.91, 20.08], [-8.53, -0.98, 21.48], [-8.54, 6.87, 24.43], [-10.23, 5.92, 25.83], [-8.52, -0.96, 27.35], [-1.71, 0.98, 7.22], [-3.42, -0.01, 8.63], [-3.41, 1.97, 10.04], [-1.71, 0.98, 12.95], [-3.41, 0.0, 14.35], [-3.41, 1.97, 15.76], [-1.71, 0.98, 18.67], [-3.41, 0.0, 20.08], [-3.41, 1.97, 21.48], [-1.69, 1.01, 24.39], [-3.46, -0.03, 25.66], [-3.38, 1.93, 27.1], [-3.41, 3.93, 7.22], [-5.12, 2.94, 8.63], [-5.12, 4.92, 10.04], [-3.41, 3.94, 12.95], [-5.12, 2.96, 14.35], [-5.12, 4.93, 15.76], [-3.41, 3.94, 18.67], [-5.12, 2.96, 20.08], [-5.12, 4.93, 21.48], [-3.41, 3.91, 24.35], [-5.16, 2.91, 25.71], [-5.04, 4.87, 27.17], [-5.12, 6.89, 7.22], [-6.83, 5.9, 8.63], [-5.12, -0.99, 10.04], [-5.12, 6.9, 12.95], [-6.82, 5.91, 14.35], [-5.12, -0.98, 15.76], [-5.12, 6.9, 18.67], [-6.82, 5.91, 20.08], [-5.12, -0.98, 21.48], [-5.16, 6.86, 24.34], [-6.82, 5.87, 25.76], [-5.12, -1.04, 27.31], [-10.24, -1.98, 7.22], [-1.71, 8.85, 8.63], [-11.94, -0.99, 10.04], [-10.24, -1.97, 12.95], [0.0, 0.0, 14.35], [-11.94, -0.98, 15.76], [-10.24, -1.97, 18.67], [0.0, 0.0, 20.08], [-11.94, -0.98, 21.48], [-10.19, -1.92, 24.45], [-11.92, -2.87, 25.78], [-11.92, -0.91, 27.34], [-11.94, 0.98, 7.22], [-1.71, 2.94, 8.63], [-1.71, 4.92, 10.04], [-11.94, 0.98, 12.95], [-1.71, 2.96, 14.35], [-1.71, 4.93, 15.76], [-11.94, 0.98, 18.67], [-1.71, 2.96, 20.08], [-1.71, 4.93, 21.48], [-11.9, 1.05, 24.42], [-1.64, 2.99, 25.73], [-1.78, 5.0, 27.2], [-1.71, 6.89, 7.22], [-3.42, 5.9, 8.63], [-3.41, 7.88, 10.04], [-1.71, 6.9, 12.95], [-3.41, 5.91, 14.35], [-3.41, 7.88, 15.76], [-1.71, 6.9, 18.67], [-3.41, 5.91, 20.08], [-3.41, 7.88, 21.48], [-1.68, 6.97, 24.38], [-3.4, 5.89, 25.64], [-3.48, 7.89, 27.1], [-13.37, 5.78, 43.18], [-11.29, -0.34, 42.52], [-0.93, 1.56, 40.96], [-12.51, 1.35, 40.23], [-0.93, 1.56, 37.95], [-10.07, -2.03, 37.24], [-2.14, 3.25, 35.65], [-11.29, -0.34, 34.94], [-13.34, 5.78, 32.65], [-11.28, -0.35, 31.92], [-0.96, 1.54, 30.46], [-12.36, 1.26, 29.35], [-2.15, 3.25, 43.18], [-1.79, 5.99, 42.52], [-3.37, 4.94, 40.96], [-3.0, 7.68, 40.23], [-3.36, 4.94, 37.95], [-12.5, 1.35, 37.24], [-4.58, 6.63, 35.65], [-1.78, 6.0, 34.94], [-2.14, 3.25, 32.65], [-1.77, 5.98, 31.96], [-3.37, 4.94, 30.45], [-2.95, 7.66, 29.63], [-4.59, 6.62, 43.18], [-2.52, 0.5, 42.52], [-4.1, -0.55, 40.96], [-3.73, 2.19, 40.23], [-4.1, -0.55, 37.95], [-3.0, 7.68, 37.24], [-5.31, 1.14, 35.65], [-2.51, 0.51, 34.94], [-4.6, 6.63, 32.65], [-2.51, 0.51, 32.0], [-4.06, -0.52, 30.45], [-3.77, 2.22, 29.64], [-5.32, 1.14, 43.18], [-4.96, 3.88, 42.52], [-6.54, 2.83, 40.96], [-6.17, 5.57, 40.23], [-6.53, 2.83, 37.95], [-3.73, 2.2, 37.24], [-7.75, 4.52, 35.65], [-4.95, 3.88, 34.94], [-5.33, 1.15, 32.65], [-4.96, 3.9, 31.96], [-6.54, 2.88, 30.44], [-6.32, 5.67, 29.35], [-7.76, 4.51, 43.18], [-7.39, 7.26, 42.52], [-8.98, 6.21, 40.96], [-6.9, 0.08, 40.23], [-8.97, 6.21, 37.95], [-6.17, 5.57, 37.24], [-8.48, -0.97, 35.65], [-7.39, 7.26, 34.94], [-7.77, 4.53, 32.63], [-7.4, 7.28, 31.92], [-9.01, 6.24, 30.44], [-6.87, 0.07, 29.35], [-8.49, -0.97, 43.18], [-8.13, 1.77, 42.52], [-9.71, 0.72, 40.96], [-9.34, 3.46, 40.23], [-9.7, 0.72, 37.95], [-6.9, 0.09, 37.24], [-10.92, 2.41, 35.65], [-8.12, 1.77, 34.94], [-8.49, -0.97, 32.64], [-8.11, 1.78, 31.94], [-9.65, 0.69, 30.44], [-9.33, 3.45, 29.46], [-10.93, 2.4, 43.18], [-10.56, 5.15, 42.52], [-12.14, 4.09, 40.96], [-10.07, -2.03, 40.23], [-12.14, 4.1, 37.95], [-9.33, 3.46, 37.24], [-13.36, 5.78, 35.65], [-10.56, 5.15, 34.94], [-10.91, 2.39, 32.63], [-10.56, 5.14, 31.93], [-12.13, 4.04, 30.44], [-10.1, -2.02, 29.34]], "relaxed_positions_A": [[-8.53, 0.98, 7.22], [-10.24, -0.01, 8.63], [-10.24, 1.97, 10.04], [-8.53, 0.98, 12.95], [-10.24, 0.0, 14.35], [-10.24, 1.97, 15.76], [-8.53, 0.98, 18.67], [-10.24, 0.0, 20.08], [-10.24, 1.97, 21.48], [-8.52, 0.99, 24.4], [-10.2, 0.07, 25.81], [-10.3, 2.01, 27.33], [-10.24, 3.93, 7.22], [-11.95, 2.94, 8.63], [-11.94, 4.92, 10.04], [-10.24, 3.94, 12.95], [-11.94, 2.96, 14.35], [-11.94, 4.93, 15.76], [-10.24, 3.94, 18.67], [-11.94, 2.96, 20.08], [-11.94, 4.93, 21.48], [-10.2, 3.97, 24.42], [-11.93, 3.07, 25.76], [-11.94, 4.96, 27.28], [-5.12, 0.98, 7.22], [-6.83, -0.01, 8.63], [-6.83, 1.97, 10.04], [-5.12, 0.98, 12.95], [-6.82, 0.0, 14.35], [-6.82, 1.97, 15.76], [-5.12, 0.98, 18.67], [-6.82, 0.0, 20.08], [-6.82, 1.97, 21.48], [-5.17, 0.95, 24.32], [-6.84, -0.04, 25.78], [-6.8, 1.93, 27.26], [-6.83, 3.93, 7.22], [-8.54, 2.94, 8.63], [-8.53, 4.92, 10.04], [-6.82, 3.94, 12.95], [-8.53, 2.96, 14.35], [-8.53, 4.93, 15.76], [-6.82, 3.94, 18.67], [-8.53, 2.96, 20.08], [-8.53, 4.93, 21.48], [-6.86, 3.92, 24.37], [-8.52, 2.94, 25.82], [-8.45, 4.9, 27.33], [-8.53, 6.89, 7.22], [-10.24, 5.9, 8.63], [-8.53, -0.99, 10.04], [-8.53, 6.9, 12.95], [-10.24, 5.91, 14.35], [-8.53, -0.98, 15.76], [-8.53, 6.9, 18.67], [-10.24, 5.91, 20.08], [-8.53, -0.98, 21.48], [-8.53, 6.87, 24.39], [-10.22, 5.94, 25.82], [-8.52, -0.97, 27.34], [-1.71, 0.98, 7.22], [-3.42, -0.01, 8.63], [-3.41, 1.97, 10.04], [-1.71, 0.98, 12.95], [-3.41, 0.0, 14.35], [-3.41, 1.97, 15.76], [-1.71, 0.98, 18.67], [-3.41, 0.0, 20.08], [-3.41, 1.97, 21.48], [-1.7, 1.01, 24.38], [-3.46, -0.04, 25.65], [-3.39, 1.94, 27.1], [-3.41, 3.93, 7.22], [-5.12, 2.94, 8.63], [-5.12, 4.92, 10.04], [-3.41, 3.94, 12.95], [-5.12, 2.96, 14.35], [-5.12, 4.93, 15.76], [-3.41, 3.94, 18.67], [-5.12, 2.96, 20.08], [-5.12, 4.93, 21.48], [-3.4, 3.9, 24.34], [-5.17, 2.9, 25.7], [-5.05, 4.88, 27.15], [-5.12, 6.89, 7.22], [-6.83, 5.9, 8.63], [-5.12, -0.99, 10.04], [-5.12, 6.9, 12.95], [-6.82, 5.91, 14.35], [-5.12, -0.98, 15.76], [-5.12, 6.9, 18.67], [-6.82, 5.91, 20.08], [-5.12, -0.98, 21.48], [-5.15, 6.87, 24.33], [-6.85, 5.87, 25.76], [-5.11, -1.03, 27.28], [-10.24, -1.98, 7.22], [-1.71, 8.85, 8.63], [-11.94, -0.99, 10.04], [-10.24, -1.97, 12.95], [0.0, 0.0, 14.35], [-11.94, -0.98, 15.76], [-10.24, -1.97, 18.67], [0.0, 0.0, 20.08], [-11.94, -0.98, 21.48], [-10.19, -1.92, 24.43], [-11.89, -2.85, 25.79], [-11.91, -0.91, 27.34], [-11.94, 0.98, 7.22], [-1.71, 2.94, 8.63], [-1.71, 4.92, 10.04], [-11.94, 0.98, 12.95], [-1.71, 2.96, 14.35], [-1.71, 4.93, 15.76], [-11.94, 0.98, 18.67], [-1.71, 2.96, 20.08], [-1.71, 4.93, 21.48], [-11.89, 1.04, 24.41], [-1.61, 2.99, 25.75], [-1.76, 5.01, 27.18], [-1.71, 6.89, 7.22], [-3.42, 5.9, 8.63], [-3.41, 7.88, 10.04], [-1.71, 6.9, 12.95], [-3.41, 5.91, 14.35], [-3.41, 7.88, 15.76], [-1.71, 6.9, 18.67], [-3.41, 5.91, 20.08], [-3.41, 7.88, 21.48], [-1.69, 6.98, 24.37], [-3.39, 5.87, 25.63], [-3.46, 7.89, 27.1], [-13.37, 5.78, 43.26], [-11.3, -0.34, 42.6], [-0.94, 1.56, 41.04], [-12.51, 1.35, 40.31], [-0.93, 1.56, 38.03], [-10.07, -2.03, 37.32], [-2.15, 3.25, 35.73], [-11.29, -0.34, 35.02], [-13.34, 5.78, 32.71], [-11.28, -0.35, 31.99], [-0.97, 1.54, 30.51], [-12.37, 1.26, 29.36], [-2.16, 3.24, 43.26], [-1.79, 5.99, 42.6], [-3.37, 4.94, 41.04], [-3.01, 7.68, 40.31], [-3.37, 4.94, 38.03], [-12.51, 1.35, 37.32], [-4.59, 6.63, 35.73], [-1.79, 5.99, 35.02], [-2.14, 3.26, 32.72], [-1.78, 5.98, 32.02], [-3.38, 4.94, 30.51], [-2.99, 7.67, 29.67], [-4.6, 6.62, 43.26], [-2.52, 0.5, 42.6], [-4.11, -0.55, 41.04], [-3.74, 2.19, 40.31], [-4.1, -0.55, 38.03], [-3.0, 7.68, 37.32], [-5.32, 1.14, 35.73], [-2.52, 0.5, 35.02], [-4.61, 6.62, 32.72], [-2.52, 0.5, 32.05], [-4.08, -0.53, 30.51], [-3.75, 2.21, 29.68], [-5.33, 1.13, 43.26], [-4.96, 3.88, 42.6], [-6.54, 2.82, 41.04], [-6.18, 5.57, 40.31], [-6.54, 2.83, 38.03], [-3.73, 2.19, 37.32], [-7.76, 4.51, 35.73], [-4.95, 3.88, 35.02], [-5.34, 1.14, 32.72], [-4.96, 3.9, 32.03], [-6.54, 2.87, 30.49], [-6.31, 5.65, 29.4], [-7.76, 4.51, 43.26], [-7.4, 7.25, 42.6], [-8.98, 6.2, 41.04], [-6.91, 0.08, 40.31], [-8.98, 6.2, 38.03], [-6.17, 5.57, 37.32], [-8.49, -0.97, 35.73], [-7.39, 7.26, 35.02], [-7.77, 4.53, 32.7], [-7.4, 7.27, 31.99], [-9.01, 6.23, 30.5], [-6.87, 0.07, 29.39], [-8.5, -0.98, 43.26], [-8.13, 1.77, 42.6], [-9.71, 0.71, 41.04], [-9.34, 3.46, 40.31], [-9.71, 0.71, 38.03], [-6.9, 0.08, 37.32], [-10.92, 2.4, 35.73], [-8.12, 1.77, 35.02], [-8.49, -0.98, 32.7], [-8.12, 1.78, 31.99], [-9.66, 0.68, 30.5], [-9.32, 3.44, 29.5], [-10.93, 2.4, 43.26], [-10.57, 5.14, 42.6], [-12.15, 4.09, 41.04], [-10.07, -2.03, 40.31], [-12.14, 4.09, 38.03], [-9.34, 3.46, 37.32], [-13.36, 5.78, 35.73], [-10.56, 5.15, 35.02], [-10.91, 2.39, 32.7], [-10.57, 5.14, 32.0], [-12.14, 4.04, 30.49], [-10.11, -2.03, 29.35]], "largest_force_eV_per_A": 0.031}, "notes_on_the_results": {"warnings": ["The Fermi level has reached r²SCAN's own conduction band, whose carriers hold it back, so the barriers are less sure. The edges are read just behind the relaxed atoms."]}, "run_times": ["structure search with the learned potential PET-MAD and D3 (216 atoms): 249 s on 16 vCPUs (AMD EPYC).", "r²SCAN+rVV10 potentials and edges of a bulk crystal in our DFT code (3 atoms): 9 s on 16 vCPUs (Intel Xeon).", "HSE06 band edges of a bulk crystal in our DFT code (3 atoms): 12 s on 16 vCPUs (Intel Xeon).", "r²SCAN+rVV10 relaxation of a slab in our DFT code, 2 runs (132 to 216 atoms): 88 to 1,157 s each on 16 vCPUs (Intel Xeon).", "r²SCAN+rVV10 single point of a slab in our DFT code (216 atoms): 598 s on 60 vCPUs (Intel Xeon).", "r²SCAN+rVV10 single point of a slab in our DFT code (132 atoms): 316 s on 16 vCPUs (Intel Xeon).", "r²SCAN+rVV10 relaxation of a slab in our DFT code (84 atoms): 331 s on 16 vCPUs (Intel Xeon).", "r²SCAN+rVV10 single point of a slab in our DFT code (84 atoms): 450 s on 16 vCPUs (Intel Xeon)."]}